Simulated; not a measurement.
{"formula": "Zr2Rh5Sb", "space_group": "Pbam", "property": "Bader charges", "method": {"name": "r²SCAN, with Bader's analysis of the density", "program": "our DFT code", "known_error": "In our tests on over 100 crystals, our DFT code's and VASP's mean charges of an element differed by 0.01 e in the median, and by about 0.3 e at most, in perchlorates, where our DFT code's match a calculation with all the electrons."}, "notes": ["A Bader charge is not an oxidation state: in a salt it's usually smaller, and in an alloy it also counts how the atoms share the space.", "Our own script averages the atoms' charges, and gives any maximum of the density on a bond between two like atoms of a non-metal or metalloid to those atoms.", "Electrons between the atoms, as in an electride, count as an atom's unless the density has a maximum there.", "The values leave out spin–orbit coupling."], "caution": "The crystal's structure or ground state is in some doubt; see the notes after the results.", "values": {"mean_charges_e": {"Zr": 1.75, "Rh": -0.76, "Sb": 0.28}, "mean_basin_volumes_Å3": {"Zr": 12.1, "Rh": 17.3, "Sb": 17.4}}, "structure": {"cell": {"a": 5.638, "b": 11.031, "c": 4.12}, "sites": [["Zr", "4g", 0.1765, 0.1441, 0], ["Rh", "2b", 0, 0, 0.5], ["Rh", "4g", 0.199, 0.3882, 0], ["Rh", "4h", 0.0637, 0.7467, 0.5], ["Sb", "2d", 0, 0.5, 0.5]], "relaxed_in": "r²SCAN", "starting_structure": "a guess, made by putting other elements into another crystal's structure, and relaxing or resizing it with learned potentials"}, "ground_state": {"method": "r²SCAN", "program": "our DFT code", "energy_above_hull_meV_per_atom": 0, "magnetic_order": "none"}, "notes_on_the_results": {"notes": ["The remaining notes are on the crystal's structure and ground state.", "The ground state's bands, in r²SCAN, touch or overlap only slightly, and that functional can close a real gap."]}, "run_times": {"this_property": ["Our DFT code, r²SCAN single point with Bader charges (16 atoms, 378 k-points): 27 s on 16 vCPUs (AMD EPYC)."]}}